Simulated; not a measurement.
{"formula": "Hf2PTe", "space_group": "P6_3/mmc", "property": "plasma frequency and Fermi velocity", "method": {"name": "r²SCAN", "program": "The DFT code and BoltzTraP2 26.3.1", "known_error": "In our tests on 28 metals, its plasma frequencies missed the measured ones by 13% in the median and were mostly too high, most of all in the magnets Fe and FeSn, at 1.7 and 2.6 times the measured."}, "notes": ["BoltzTraP2 interpolated the bands from 244 irreducible k-points. The sums over the Fermi surface are at 300 K, without spin–orbit coupling. The plasma frequency is Drude's, unscreened. All electrons are taken to have one mean free path λ, which isn't calculated. Correlations that make electrons heavier are left out."], "values": {"plasma_frequency_eV": 4.15, "rms_fermi_velocity_1e5_m_per_s": 6.4, "resistivity_times_mean_free_path_1e-16_ohm_m2": 18.7, "lowest_plasma_frequency_eV": 2.85, "highest_plasma_frequency_eV": 4.66, "resistivity_times_mean_free_path_along_best_axis_1e-16_ohm_m2": 15.0, "resistivity_times_mean_free_path_along_worst_axis_1e-16_ohm_m2": 36.9}, "structure": {"cell": {"a": 3.871, "c": 12.869}, "sites": [["Hf", "4f", "1/3", "2/3", 0.5946], ["P", "2a", 0, 0, 0], ["Te", "2c", "1/3", "2/3", 0.25]], "relaxed_in": "r²SCAN", "starting_structure": "a guess, made by putting other elements into another crystal's structure, and relaxing or resizing it with learned potentials"}, "ground_state": {"method": "r²SCAN", "program": "dft", "energy_above_hull_meV_per_atom": 18, "magnetic_order": "none"}, "notes_on_the_results": {"notes": ["The plasma frequency is 4.66 eV in the ab plane and 2.85 along c, with a root mean square of 4.15. On their own k-mesh, these sums have 0.34 states per eV and atom at the Fermi level.", "The resistivity times λ is 15.0 × 10⁻¹⁶ Ω m² in the ab plane and 36.9 along c, with a harmonic mean of 18.7."]}, "run_times": {"this_property": ["r²SCAN single point with band energies, 2 runs (8 atoms, 300 k-points): 10 s (bands at 57 k-points) and 18 s (bands at 99 k-points) on 4 vCPUs (AMD EPYC).", "r²SCAN single point with band energies, 3 runs (8 atoms, 300 k-points): from 11 s (bands at 244 k-points) to 18 s (bands at 320 k-points) on 16 vCPUs (AMD EPYC), summing to 46 s.", "BoltzTraP2, band interpolation and Boltzmann transport, 3 runs (8 atoms): from 6 s (5 bands, 99 irreducible k-points) to 7 s (6 bands, 244 irreducible k-points) on 4 vCPUs (AMD EPYC), summing to 20 s.", "Together these used 15 vCPU-minutes."]}}